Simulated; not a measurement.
{"formula": "RbRh3S5", "space_group": "C2/m", "property": "orbital make-up of the electronic states", "method": {"name": "r²SCAN, with Löwdin's projections of the states", "program": "our DFT code", "known_error": "In our tests on 61 crystals, our DFT code and VASP agreed within 0.05 eV on a centre and 1 point on a share nine times in ten, but another choice of orbitals often changes a share by 10 to 60% of itself, and typically moves a centre by 0.1 eV, or by 0.3 for an early metal's d and 0.7 for a metal's p."}, "notes": ["Our DFT code projects the states on free atoms' orbitals, made orthogonal by Löwdin's method, and our own script averages over energy, so counts and shares are approximate.", "A shell's centre is the mean energy of the middle 80% of its filled states, over all its element's atoms, and its marks are the means around their 10% and 90% points. Its count includes its share of the bonds, so a formally empty shell has one too.", "Energies are from the valence-band top, and states are counted down to −12 eV, or −17 for Rb 4p and S 3p. A shell may have gaps between its marks, so its centre is a mean and needn't be a level. Weight in a distant band can pull a mark far out, and the centre too.", "The shares of the highest filled and the lowest empty state are means over any states that are degenerate with them. Those within 0.3 eV can differ, since a flatter band nearby can outweigh that state.", "The rest of the states lies in shells that aren't named, such as most elements' outer s, or in no orbital, as between the atoms. Most metals' empty p shells aren't projected on, so their neighbours' counts and shares take in part of that weight.", "These states are calculated without spin–orbit coupling, which would split Rb 4p."], "caution": "The crystal's structure or ground state is in some doubt; see the notes after the results.", "values": {"filled_shells": {"Rb 4p": {"electrons_per_atom": 6.0, "centre_eV": -11.64, "lower_mark_eV": -12.2, "upper_mark_eV": -11.4}, "Rh 4d": {"electrons_per_atom": 7.8, "centre_eV": -2.88, "lower_mark_eV": -5.6, "upper_mark_eV": -0.8}, "S 3p": {"electrons_per_atom": 4.5, "centre_eV": -3.83, "lower_mark_eV": -6.1, "upper_mark_eV": -0.9}}, "shares_within_0.3_eV_of_the_valence_band_top_percent": {"Rh 4d": 54, "S 3p": 42, "the rest": 4}, "shares_within_0.3_eV_of_the_conduction_band_bottom_percent": {"Rh 4d": 54, "S 3p": 34, "the rest": 12}, "shares_of_the_highest_filled_state_percent": {"Rh 4d": 53, "S 3p": 44, "the rest": 3}, "shares_of_the_lowest_empty_state_percent": {"Rh 4d": 54, "S 3p": 36, "the rest": 10}}, "structure": {"cell": {"a": 19.154, "b": 3.554, "c": 12.262, "beta": 123.3}, "sites": [["Rb", "4i", 0.2471, 0, 0.3301], ["Rh", "2a", 0, 0, 0], ["Rh", "2c", 0, 0, 0.5], ["Rh", "4i", 0.3383, 0, 0.1141], ["Rh", "4i", 0.4812, 0, 0.7286], ["S", "4i", 0.0701, 0, 0.8888], ["S", "4i", 0.0898, 0, 0.4156], ["S", "4i", 0.2424, 0, 0.8893], ["S", "4i", 0.4198, 0, 0.8524], ["S", "4i", 0.4314, 0, 0.3517]], "relaxed_in": "r²SCAN", "starting_structure": "a guess, made by putting other elements into another crystal's structure, and relaxing or resizing it with learned potentials"}, "ground_state": {"method": "r²SCAN", "program": "our DFT code", "energy_above_hull_meV_per_atom": 0, "magnetic_order": "none"}, "notes_on_the_results": {"notes": ["The highest energy at which Rb 4p holds most of the states is −11.24 eV, and the next band begins 4.10 eV above that.", "The remaining notes are on the crystal's structure and ground state.", "In r²SCAN, a gap as narrow as this crystal's is often half the real one, or less."]}, "run_times": {"this_property": ["Our DFT code, r²SCAN single point with density of states (18 atoms, 9×9×9 k-mesh, 16×16×16 k-mesh for the density of states): 10 min on 16 vCPUs (Intel Xeon)."]}}